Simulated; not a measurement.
{"property": "how strain changes a point defect's energies", "host": "rutile GeO2", "formula": "GeO2", "defect": "Mn on a site of Ge", "symbol": "Mn_Ge", "method": "Plane-wave PAW DFT, in a supercell of 144 sites with one k-point away from Γ, Gaussian smearing of 0.01 eV and no symmetry, at 0 K and without vibrations, dispersion or spin–orbit coupling. Each charge starts from its own lowest site, structure and spin, which a search of many sites, rebonded shapes and random moves had found in r²SCAN and HSE06, without strain. HSE06 relaxed the atoms to 0.005 eV/Å without strain, and to 0.01 at each strain of the series. DD-r²SCAN and r²SCAN each moved the atoms again, without strain. Each method has its own lattice and elastic constants, and its cutoff's middle is 510 eV in HSE06, 570 eV in DD-r²SCAN and 570 eV in r²SCAN. DD-r²SCAN is a dielectric-dependent global hybrid on r²SCAN, whose 24.9% of exact exchange is the inverse of r²SCAN's optical permittivity. G₀W₀ gives only the slope of the host's gap, on r²SCAN's orbitals and lattice and among 4×4×4 k-points, and warned that its gap or screening isn't converged. Each relaxed cell was searched for lower electronic states, with an open shell's net spin held. A strained one starts from the unstrained structure and magnetic order, so another form may come lower under strain. Dipoles come from the stress less the perfect supercell's, averaged over the defect's own symmetry. Charged formation energies have Kumagai and Oba's correction, with r²SCAN's static permittivity and its slope in the strain. Their dipoles take the band edge's own slope, in place of the program's estimated offset.", "known_error": "Against measurements, and as a share of their mean size, HSE06 missed the volumes of 12 dopants in Si, Ge, GaAs and diamond by 20% on average, the pressure shifts of 16 levels in Si, Ge, GaAs and InP by 19%, and the traceless dipoles of 6 defects in Si and diamond by 26%, with every clear sign right. Most of those levels' shifts are largely the band's own. No other host was checked, and so no oxide or nitride.", "definitions": "Strain and stress are positive in tension. The conventional cell's a lies along x and its b in the plane of x and y, and tensors are listed as xx, yy, zz, yz, xz and xy. The elastic dipole is minus the formation energy's slope in the strain, with the atoms' chemical potentials fixed. The relaxation volume is that energy's slope in the pressure, where 1 Å³ is 6.24 meV/GPa. It's the crystal's change of volume at a fixed number of sites. An atom's listed neighbours are only its nearest, and may leave out bonds that are over about a tenth longer. A charged defect's values depend on where its electrons go, and have the Fermi level tied to the valence band's top unless they name the conduction band. Where a strain splits either edge, dipoles and slopes take its mean, while the series takes the highest valence state and the lowest conduction one. Under biaxial strain the crystal is a film on the named plane with a free face, and under uniaxial stress a bar along the named direction with free sides, both by linear elasticity. The values hold only for the printed form and its copies under the host's symmetry. Any form on an unlike site or along an unlike bond wasn't strained, though it can lie close in energy and have slopes of the other sign.", "notes": ["All the methods share a supercell and k-point that needn't have the host's symmetry. Where an unpaired electron has nearly equal orbitals to choose from, that can pick one or turn the dipole."], "host_crystal": {"space_group": "P4_2/mnm", "a_b_c_Å": {"HSE06": [4.408, 4.408, 2.861], "DD-r²SCAN": [4.369, 4.369, 2.844], "r²SCAN": [4.412, 4.412, 2.87]}, "volume_per_atom_Å3": {"HSE06": 9.27, "DD-r²SCAN": 9.05, "r²SCAN": 9.31}, "bulk_modulus_GPa": {"HSE06": 244, "DD-r²SCAN": 274, "r²SCAN": 241}, "elastic_constants_in_HSE06_GPa": {"C11": 330, "C12": 179, "C13": 183, "C33": 603, "C44": 158, "C66": 261}, "band_gap_eV": {"HSE06": 3.85, "DD-r²SCAN": 5.43, "r²SCAN": 2.5}, "gap_under_pressure_meV_per_GPa": {"HSE06": 52.8, "DD-r²SCAN": 52.1, "r²SCAN": 51.4, "G₀W₀": 64.3}, "dipole_to_add_per_unit_charge_for_the_conduction_band_in_HSE06_eV": [11.6, 11.6, 20.1, 0.0, 0.0, 0.0]}, "states": [{"charge": 0, "net_spin_μB": 3, "structure_in_HSE06": {"point_group_within_0.04_Å": "mmm", "in_words": "One Mn has 6 O at 1.87 to 1.90 Å, and lies on a site of Ge, which in the perfect crystal has 6 neighbours at a mean 1.88 Å. The largest moments, in μB, are 2.81 on Mn.", "nearest_atoms_Å": ["Mn 0.00 0.00 0.00", "O -0.85 -0.85 1.44", "O -0.85 -0.85 -1.44", "O 0.85 0.85 -1.44", "O 0.85 0.85 1.44", "O -1.34 1.34 0.00", "O 1.34 -1.34 0.00"]}, "Bader_charges_and_volumes_in_HSE06": "Mn +2.12 e and 6.5 Å³; the perfect host's Ge +2.64 e and 5.9 Å³; the perfect host's O -1.32 e and 11.0 Å³", "elastic_dipole_eV": {"HSE06": [-0.7, -0.7, 0.1, 0.0, 0.0, 0.4], "DD-r²SCAN": [-0.3, -0.3, 0.5, 0.0, 0.0, 0.4], "r²SCAN": [-0.4, -0.4, 0.3, 0.0, 0.0, 0.3]}, "relaxation_volume_Å3": {"HSE06": -0.4, "DD-r²SCAN": -0.1, "r²SCAN": -0.2}, "slopes_of_the_formation_energy": {"meV_per_%_of_biaxial_strain": {"(0 0 1)": {"HSE06": 14, "DD-r²SCAN": 9, "r²SCAN": 9}}, "meV_per_%_of_strain_under_uniaxial_stress": {"[1 0 0]": {"HSE06": 4, "DD-r²SCAN": 2, "r²SCAN": 2}}}}, {"charge": -1, "net_spin_μB": 4, "structure_in_HSE06": {"point_group_within_0.04_Å": "mmm", "in_words": "One Mn has 6 O at 1.92 to 2.04 Å, and lies on a site of Ge, which in the perfect crystal has 6 neighbours at a mean 1.88 Å. The largest moments, in μB, are 3.62 on Mn.", "nearest_atoms_Å": ["Mn 0.00 0.00 0.00", "O -0.87 -0.87 1.47", "O 0.87 0.87 1.47", "O -0.87 -0.87 -1.47", "O 0.87 0.87 -1.47", "O -1.44 1.44 0.00", "O 1.44 -1.44 0.00"]}, "Bader_charges_and_volumes_in_HSE06": "Mn +1.94 e and 7.2 Å³", "elastic_dipole_eV": {"HSE06": [9.3, 9.3, 6.1, 0.0, 0.0, -6.1], "DD-r²SCAN": [10.3, 10.3, 6.8, 0.0, 0.0, -6.3], "r²SCAN": [9.2, 9.2, 6.0, 0.0, 0.0, -5.9]}, "relaxation_volume_Å3": {"HSE06": 5.8, "DD-r²SCAN": 5.7, "r²SCAN": 5.8}, "relaxation_volume_with_the_Fermi_level_at_the_conduction_band_Å3": {"HSE06": -2.6, "DD-r²SCAN": -2.7, "r²SCAN": -2.4}, "slopes_of_the_formation_energy": {"meV_per_%_of_biaxial_strain": {"(0 0 1)": {"HSE06": -149, "DD-r²SCAN": -165, "r²SCAN": -148}}, "meV_per_%_of_strain_under_uniaxial_stress": {"[1 0 0]": {"HSE06": -41, "DD-r²SCAN": -43, "r²SCAN": -39}}}}], "levels": [{"transition": "(0/-1)", "above_the_valence_band_eV": {"HSE06": 2.5, "DD-r²SCAN": 3.06, "r²SCAN": 2.21}, "growth_of_its_distance_from_the_valence_band_meV_per_GPa": {"HSE06": 39, "DD-r²SCAN": 36, "r²SCAN": 37}, "growth_of_its_distance_from_the_conduction_band_meV_per_GPa": {"HSE06": 14, "DD-r²SCAN": 16, "r²SCAN": 14}}], "agreement_of_the_methods": "Each of the defect's volumes and slopes has 3 methods. Of the 7 that aren't close to zero, they agree on every sign, and their range is a median 9% of the largest size. They agree on the order of the charges' volumes.", "series_in_HSE06": {"hydrostatic_pressure": {"volume_change_%": [-1.5, 0.0, 1.5], "pressure_GPa": [3.84, 0.0, -3.49], "band_gap_eV": [4.052, 3.854, 3.665], "charge_0": {"change_in_formation_energy_meV": [-8, 0, 8], "mean_distance_from_Mn_to_its_6_nearest_O_Å": [1.875, 1.883, 1.892]}, "charge_-1": {"change_in_formation_energy_meV": [136, 0, -132], "mean_distance_from_Mn_to_its_6_nearest_O_Å": [1.947, 1.958, 1.968]}, "(0/-1)_above_the_valence_band_eV": [2.643, 2.499, 2.359]}, "biaxial_strain_on_(0 0 1)": {"strain_%": [-2.0, -1.0, 0.0, 1.0, 2.0], "stress_GPa": [-8.97, -4.23, 0.0, 3.73, 6.98], "volume_change_per_unit_strain": 1.39, "band_gap_eV": [4.126, 3.977, 3.854, 3.756, 3.685], "rise_of_the_valence_top_beyond_its_mean_slope_meV": [-15, -4, 0, -4, -15], "charge_0": {"change_in_formation_energy_meV": [-23, -13, 0, 16, 35], "mean_distance_from_Mn_to_its_6_nearest_O_Å": [1.87, 1.877, 1.883, 1.89, 1.896]}, "charge_-1": {"change_in_formation_energy_meV": [327, 157, 0, -142, -269], "mean_distance_from_Mn_to_its_6_nearest_O_Å": [1.941, 1.949, 1.958, 1.966, 1.974]}, "(0/-1)_above_the_valence_band_eV": [2.849, 2.668, 2.499, 2.341, 2.194]}, "uniaxial_stress_along_[1 0 0]": {"strain_%": [-1.0, 0.0, 1.0], "stress_GPa": [-2.19, 0.0, 2.19], "volume_change_per_unit_strain": 0.38, "band_gap_eV": [3.891, 3.854, 3.829], "rise_of_the_valence_top_beyond_its_mean_slope_meV": [-7, 0, -6], "charge_0": {"change_in_formation_energy_meV": [-4, 0, 4], "mean_distance_from_Mn_to_its_6_nearest_O_Å": [1.882, 1.883, 1.885]}, "charge_-1": {"change_in_formation_energy_meV": [46, 0, -36], "mean_distance_from_Mn_to_its_6_nearest_O_Å": [1.956, 1.958, 1.96]}, "(0/-1)_above_the_valence_band_eV": [2.549, 2.499, 2.459]}}, "run_times": ["HSE06 relaxation and search for lower states of the perfect supercell, in the DFT code (144 atoms): 21 s on one H200.", "HSE06 relaxation and search for lower states, in the DFT code, 2 runs (144 atoms): 1,098 to 1,397 s each on 16 vCPUs (Intel Xeon).", "HSE06 relaxations and searches for lower states under strain of the perfect supercell, in the DFT code, 2 runs (144 atoms): 35 to 42 s each on one H200.", "HSE06 relaxations and searches for lower states under strain of the perfect supercell, in the DFT code (144 atoms): 75 s on one H100.", "HSE06 relaxations and searches for lower states under strain, in the DFT code, 2 runs (144 atoms): 3,855 to 13,888 s each on 16 vCPUs (AMD EPYC, Intel Xeon).", "DD-r²SCAN relaxation and search for lower states of the perfect supercell, in the DFT code (144 atoms): 28 s on one H200.", "DD-r²SCAN relaxation and search for lower states, in the DFT code, 2 runs (144 atoms): 770 to 1,535 s each on 16 vCPUs (AMD EPYC).", "r²SCAN relaxation and search for lower states of the perfect supercell, in the DFT code (144 atoms): 155 s on 8 vCPUs (Intel Xeon).", "r²SCAN relaxation and search for lower states, in the DFT code, 2 runs (144 atoms): 229 to 288 s each on 8 vCPUs (AMD EPYC, Intel Xeon)."]}